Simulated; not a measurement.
{"formula": "Ag5MgSbO6", "space_group": "P-31c", "property": "elastic stiffness", "method": {"name": "r²SCAN, from the stresses under strains of about 1% with the atoms relaxed, at 0 K", "program": "dft", "known_error": "In our tests of r²SCAN on semiconductors and insulators without moments, the bulk modulus was typically 6% from the measured one (167 crystals), and the shear modulus 4%, mostly too high (57). The strained cells have tetrahedra with Blöchl's correction."}, "notes": ["The constants are the independent ones, in Voigt's notation, with x along a and y in the plane of a and b.", "The first three moduli are a polycrystal's, as Hill's means of Reuss's and Voigt's bounds, and they give the sound speeds and the Debye temperature. The hydrostatic bulk modulus is a single crystal's, in the limit of zero pressure. The minimum conductivity is Cahill's estimate of what vibrations alone would carry in the same solid fully disordered, at high temperature, and isn't the crystal's.", "An elastically stable crystal can still have unstable vibrations.", "The values leave out spin–orbit coupling.", "The remaining notes are on the crystal's structure and ground state.", "r²SCAN puts Cu's and Ag's filled d levels too high, so such a compound's gap is typically 0.8 to 1.5 eV too narrow, and can close."], "caution": "Some of these results are doubtful; see the notes after them.", "values": {"bulk_modulus_GPa": 126, "shear_modulus_GPa": 34.5, "young_modulus_GPa": 94.9, "poisson_ratio": 0.37, "elastically_stable": true, "elastic_constants_GPa": {"C11": 179, "C12": 92.3, "C13": 78.9, "C33": 297, "C44": 15.9, "C15": 2.4}, "density_g_per_cm3": 7.49, "hydrostatic_bulk_modulus_GPa": 124, "bulk_modulus_bounds_GPa": [124, 128], "shear_modulus_bounds_GPa": [27.1, 42.0], "universal_anisotropy_index": 2.8, "bulk_over_shear_modulus": 3.65, "young_moduli_along_x_y_z_GPa": [125, 125, 251], "linear_compressibilities_along_x_y_z_per_TPa": [3.21, 3.21, 1.66], "longitudinal_sound_speed_km_per_s": 4.79, "transverse_sound_speed_km_per_s": 2.15, "mean_sound_speed_km_per_s": 2.42, "debye_temperature_K": 304, "minimum_lattice_thermal_conductivity_W_per_m_K": 0.9}, "structure": {"cell": {"a": 5.649, "c": 12.541}, "sites": [["Ag", "4e", 0, 0, 0.1146], ["Ag", "6g", 0.5, 0, 0], ["Mg", "2c", "1/3", "2/3", 0.25], ["Sb", "2d", "2/3", "1/3", 0.25], ["O", "12i", 0.0147, 0.3981, 0.6615]], "relaxed_in": "r²SCAN", "starting_structure": "a guess, made by putting other elements into another crystal's structure, and relaxing or resizing it with learned potentials"}, "ground_state": {"method": "r²SCAN", "program": "dft", "energy_above_hull_meV_per_atom": 0, "magnetic_order": "none"}, "notes_on_the_results": {"notes": ["The crystal is so anisotropic that its polycrystal's shear modulus, and what follows from that, is only a rough guide.", "The remaining notes are on the crystal's structure and ground state.", "The ground state's band edges weren't searched for again with spin–orbit coupling, so its gap with that may be too wide."]}, "run_times": {"this_property": ["r²SCAN relaxation in a fixed cell for the elastic constants, 4 runs (26 atoms, 864 k-points): from 2.5 min to 3.6 min (both of those: 5 steps) on 16 vCPUs (Intel Xeon), summing to 12 min."]}}